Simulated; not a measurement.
{"material": "R-3 SbI₃(0001) on R-3m YOF(0001)", "family": "junctions of semiconductors and insulators", "design": {"substrate": "YOF", "film": "SbI3", "fit": 1}, "method": "One abrupt interface between two stoichiometric slabs in vacuum, at 0 K, with the film strained to the substrate. Indices are on the axes of each space group's standard setting. Each crystal was relaxed beforehand in r²SCAN+rVV10 in VASP. The learned potential PET-MAD ranked its faces and endings, and with D3 chose the arrangement, and but for magnetic metals and some other magnets set the film's thinning and inner displacements and each slab's far face, which DFT holds as they are. r²SCAN+rVV10 in our DFT code (PAW, 480 eV, dipole correction) relaxed up to 6 Å on each side of the interface, and the same atoms of each slab alone, for up to three pairs of endings. The values are those of the pair with the highest work of separation less the cost of its two cuts, which is the potential's less what the bare slabs gain in DFT. Band edges are those of the unstrained bulk crystals in HSE06, plus any spin–orbit shift from r²SCAN in VASP, lined up by the atoms' potentials in each slab's middle, and followed to the interface along any field there.", "check_against_measurements": {"summary": "The valence offsets were compared with published measurements on 103 pairs, whatever face was measured, and the conduction offsets on 40, many of them derived from measured gaps. They were 0.91 and 0.93 eV off (root mean square). Half of the valence offsets were within 0.38 eV, but 19 missed by over 1 eV, and the worst by 3.9 eV. Sorted afterwards, those with a face that is said to be made neutral by a partly filled plane, or with a warning of a field, did no better than predicting no change, and those with a gap of over 6 eV were about 1.2 eV off. The work and the dipole are unchecked. About a fifth of the library was added after this comparison: most of its magnets, ordered alloys and semimetals, every crystal of over 24 atoms, and those with Pr, Nd or a noble gas.", "properties": {"valence offset": {"bar": "missed, with a mean error in a change of 0.92 eV, against a bar of 0.35 and 1.76 for predicting no change", "least_change_taken_as_resolved": "0.95 eV"}, "conduction offset": {"bar": "missed, with a mean error in a change of 0.70 eV, against a bar of 0.35 and 1.42 for predicting no change", "least_change_taken_as_resolved": "0.95 eV"}}}, "known_limit": "Our DFT code often warns that a k-mesh, which is shifted off Γ, lacks the crystal's symmetry. For 107 bulk crystals with that warning, the HSE06 gaps were within 0.1 eV of VASP's. Its effect on the slabs is untested.", "warnings": ["Nothing tests how far the two crystals would react in time, or whether this interface could be grown. Other faces, endings or oxygen contents can give very different values."], "substrate": {"formula": "YOF", "space_group": "R-3m", "lattice_lengths_A": [3.786, 3.786, 18.832], "face": "(0001)", "cells_in_the_ending": 1, "outer_planes_before_relaxing": "F, Y at 1.0 Å, O at 1.6 Å", "on_the_relaxed_bare_face": "each element's outermost atom lies at a depth of 0.0 Å for F, 1.1 Å for Y and 1.6 Å for O", "hse06_gap_eV": 6.66, "r2scan_rvv10_gap_without_spin_orbit_coupling_eV": 5.47, "spin_orbit_coupling_included": true, "bare_ionisation_energy_eV": 7.53, "bare_electron_affinity_eV": 0.87}, "film": {"formula": "SbI3", "space_group": "R-3", "lattice_lengths_A": [7.431, 7.431, 20.74], "face": "(0001)", "cells_in_the_ending": 1, "outer_planes_before_relaxing": "I₃, Sb₂ at 1.8 Å", "on_the_relaxed_bare_face": "each element's outermost atom lies at a depth of 0.0 Å for I and 1.7 Å for Sb", "note": "The lattice lengths are the unstrained crystal's, and the bare levels the strained film's.", "hse06_gap_eV": 2.19, "r2scan_rvv10_gap_without_spin_orbit_coupling_eV": 2.27, "spin_orbit_coupling_included": true, "bare_ionisation_energy_eV": 6.27, "bare_electron_affinity_eV": 4.08}, "fit": "1 cell of SbI₃(0001) on 4 of YOF(0001), with [11-20] along [1-210], in 49.7 Å² and 96 atoms; the film is strained by +1.9% and +1.9% in the plane and −1.2% along its normal", "values": {"valence_offset_eV": 1.22, "conduction_offset_eV": -3.25, "work_of_separation_J_per_m2": 0.23, "shortest_distance_across_A": 3.17, "interface_dipole_eV": -0.05, "alignment": "straddling (type I), with the lower conduction edge in SbI₃ and the higher valence edge in SbI₃"}, "standard_errors": {}, "definitions": {"valence_offset_eV": "The film's valence edge less the substrate's.", "conduction_offset_eV": "The film's conduction edge less the substrate's.", "work_of_separation_J_per_m2": "The energy to part the interface into two relaxed slabs, with the film still strained.", "shortest_distance_across_A": "The shortest distance between an atom of the substrate and one of the film.", "interface_dipole_eV": "How far joining raises the film's levels against the substrate's, from where a common vacuum level puts them."}, "search": ["the learned potential PET-MAD, with D3's dispersion, relaxed 32 placings, and has a work of separation of 0.25 J/m² for this one", "YOF ends, before relaxing and in one cell of its face, in F, Y at 1.0 Å, O at 1.6 Å", "SbI₃ ends, before relaxing and in one cell of its face, in I₃, Sb₂ at 1.8 Å"], "other_endings": [], "bonding": "shortest distance across 3.17 Å (I–F, the film's atom first); contacts within 1.17 times their covalent radii and 0.7 Å of both atoms' shortest: none", "structure": {"cell_A": [[7.572, 0.0, 0.0], [-3.786, 6.558, 0.0], [0.0, 0.0, 51.2]], "symbols": "F Y O O Y F F Y O O Y F F Y O O Y F F Y O O Y F F Y O O Y F F Y O O Y F F Y O O Y F F Y O O Y F F Y O O Y F F Y O O Y F F Y O O Y F F Y O O Y F I I I Sb Sb I I I I I I Sb Sb I I I I I I Sb Sb I I I", "substrate_atoms": 72, "positions_from_the_learned_potential_A": [[1.9, 1.1, 6.88], [0.0, 2.19, 7.94], [0.0, 0.0, 8.51], [0.0, 2.19, 10.2], [5.68, 3.28, 10.76], [1.89, 1.09, 11.82], [1.89, 3.28, 13.18], [1.89, 1.09, 14.22], [0.0, 2.19, 14.78], [1.89, 1.09, 16.5], [0.0, 2.19, 17.05], [0.0, 0.0, 18.1], [-0.0, 2.19, 19.49], [5.68, 3.28, 20.53], [1.89, 1.1, 21.1], [1.9, 3.28, 22.78], [1.89, 1.1, 23.35], [0.03, 2.2, 24.4], [0.0, 4.38, 6.88], [-1.89, 5.46, 7.94], [-1.89, 3.28, 8.51], [-1.89, 5.47, 10.2], [7.57, 0.0, 10.76], [0.0, 4.37, 11.82], [-0.0, 6.56, 13.18], [0.0, 4.37, 14.22], [-1.89, 5.46, 14.78], [-0.0, 4.37, 16.5], [-1.89, 5.46, 17.05], [-1.89, 3.28, 18.1], [-1.89, 5.47, 19.49], [3.78, 6.56, 20.53], [-0.0, 4.37, 21.1], [3.78, 0.0, 22.78], [-0.0, 4.37, 23.34], [-1.9, 5.43, 24.41], [5.68, 1.1, 6.88], [3.79, 2.19, 7.94], [3.79, 0.0, 8.51], [3.79, 2.19, 10.2], [1.89, 3.28, 10.76], [5.68, 1.09, 11.82], [5.68, 3.28, 13.18], [5.68, 1.09, 14.22], [3.79, 2.19, 14.78], [5.68, 1.09, 16.5], [3.79, 2.19, 17.05], [3.79, 0.0, 18.1], [3.79, 2.19, 19.49], [1.89, 3.28, 20.53], [5.68, 1.09, 21.1], [5.68, 3.27, 22.78], [5.67, 1.09, 23.35], [3.78, 2.19, 24.42], [3.79, 4.38, 6.88], [1.89, 5.46, 7.94], [1.89, 3.28, 8.51], [1.89, 5.47, 10.2], [3.79, 0.0, 10.76], [3.79, 4.37, 11.82], [3.79, 6.56, 13.18], [3.79, 4.37, 14.22], [1.89, 5.46, 14.78], [3.79, 4.37, 16.5], [1.89, 5.46, 17.05], [1.89, 3.28, 18.1], [1.89, 5.46, 19.49], [3.78, 0.0, 20.53], [3.79, 4.37, 21.1], [7.57, 0.0, 22.8], [3.79, 4.37, 23.35], [1.86, 5.49, 24.41], [-2.49, 4.43, 44.32], [1.26, 6.5, 44.32], [1.18, 2.21, 44.32], [-0.01, 4.38, 42.61], [7.56, 0.01, 42.56], [-1.33, 6.53, 40.84], [2.5, 4.44, 40.84], [-1.22, 2.17, 40.85], [1.29, 2.23, 37.52], [5.04, 4.32, 37.52], [4.98, 0.03, 37.53], [3.77, 2.19, 35.82], [-0.01, 4.38, 35.75], [2.46, 4.34, 34.04], [-1.29, 2.25, 34.04], [-1.21, 6.54, 34.03], [5.11, 0.0, 30.73], [1.22, 2.13, 30.73], [5.0, 4.44, 30.74], [7.57, 0.0, 29.08], [3.78, 2.19, 28.93], [6.21, 2.16, 27.24], [2.54, 0.11, 27.24], [2.6, 4.3, 27.24]], "relaxed_positions_A": [[1.9, 1.1, 6.88], [0.0, 2.19, 7.94], [0.0, 0.0, 8.51], [0.0, 2.19, 10.2], [5.68, 3.28, 10.76], [1.89, 1.09, 11.82], [1.89, 3.28, 13.18], [1.89, 1.09, 14.22], [0.0, 2.19, 14.78], [1.89, 1.09, 16.5], [0.0, 2.19, 17.05], [0.0, 0.0, 18.1], [-0.0, 2.19, 19.47], [5.68, 3.28, 20.52], [1.89, 1.1, 21.08], [1.9, 3.28, 22.76], [1.89, 1.1, 23.33], [0.03, 2.2, 24.38], [0.0, 4.38, 6.88], [-1.89, 5.46, 7.94], [-1.89, 3.28, 8.51], [-1.89, 5.47, 10.2], [7.57, 0.0, 10.76], [0.0, 4.37, 11.82], [0.0, 6.56, 13.18], [0.0, 4.37, 14.22], [-1.89, 5.46, 14.78], [0.0, 4.37, 16.5], [-1.89, 5.46, 17.05], [-1.89, 3.28, 18.1], [-1.89, 5.47, 19.47], [3.79, 6.56, 20.52], [-0.0, 4.37, 21.08], [3.78, 0.0, 22.76], [-0.0, 4.37, 23.32], [-1.9, 5.43, 24.38], [5.68, 1.1, 6.88], [3.79, 2.19, 7.94], [3.79, 0.0, 8.51], [3.79, 2.19, 10.2], [1.89, 3.28, 10.76], [5.68, 1.09, 11.82], [5.68, 3.28, 13.18], [5.68, 1.09, 14.22], [3.79, 2.19, 14.78], [5.68, 1.09, 16.5], [3.79, 2.19, 17.05], [3.79, 0.0, 18.1], [3.79, 2.19, 19.47], [1.9, 3.28, 20.52], [5.68, 1.09, 21.08], [5.68, 3.27, 22.76], [5.67, 1.09, 23.33], [3.79, 2.19, 24.38], [3.79, 4.38, 6.88], [1.89, 5.46, 7.94], [1.89, 3.28, 8.51], [1.89, 5.47, 10.2], [3.79, 0.0, 10.76], [3.79, 4.37, 11.82], [3.79, 6.56, 13.18], [3.79, 4.37, 14.22], [1.89, 5.46, 14.78], [3.79, 4.37, 16.5], [1.89, 5.46, 17.05], [1.89, 3.28, 18.1], [1.89, 5.46, 19.47], [3.78, 0.0, 20.52], [3.79, 4.37, 21.08], [7.57, -0.0, 22.78], [3.79, 4.37, 23.33], [1.86, 5.49, 24.38], [-2.48, 4.43, 44.33], [1.27, 6.5, 44.33], [1.19, 2.21, 44.33], [-0.01, 4.38, 42.61], [7.56, 0.0, 42.56], [-1.32, 6.52, 40.85], [2.5, 4.44, 40.85], [-1.21, 2.17, 40.85], [1.3, 2.23, 37.53], [5.04, 4.32, 37.53], [4.98, 0.03, 37.53], [3.77, 2.19, 35.83], [-0.01, 4.38, 35.75], [2.46, 4.34, 34.05], [-1.28, 2.25, 34.05], [-1.21, 6.54, 34.04], [5.13, -0.01, 30.73], [1.21, 2.12, 30.73], [5.01, 4.46, 30.74], [7.57, 0.0, 29.1], [3.78, 2.19, 28.88], [6.18, 2.14, 27.21], [2.54, 0.13, 27.21], [2.62, 4.3, 27.21]], "largest_force_eV_per_A": 0.03}, "run_times": ["structure search with the learned potential PET-MAD and D3 (96 atoms): 229 s on 16 vCPUs (AMD EPYC).", "r²SCAN+rVV10 potentials and edges of a bulk crystal in our DFT code, 2 runs (6 to 8 atoms): 7 to 11 s each on 16 vCPUs (AMD EPYC).", "HSE06 band edges of a bulk crystal in our DFT code, 2 runs (6 to 8 atoms): 9 to 41 s each on 16 vCPUs (AMD EPYC, Intel Xeon).", "r²SCAN+rVV10 relaxation of a slab in our DFT code, 3 runs (24 to 96 atoms): 42 to 752 s each on 16 vCPUs (AMD EPYC, Intel Xeon).", "r²SCAN+rVV10 single point of a slab in our DFT code, 3 runs (24 to 96 atoms): 22 to 133 s each on 16 vCPUs (AMD EPYC, Intel Xeon)."]}